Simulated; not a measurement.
{"material": "Pnma Ru₂Si(100) on R-3c Al₂O₃(0001)", "family": "metals on semiconductors and insulators", "design": {"substrate": "Al2O3", "film": "Ru2Si", "fit": 1}, "method": "One abrupt interface between two stoichiometric slabs in vacuum, at 0 K, with the film strained to the substrate. Each crystal was relaxed beforehand in r²SCAN+rVV10 in VASP. The learned potential PET-MAD ranked its faces and endings, and with D3 chose the arrangement, and but for a ferromagnet set the film's thinning and inner displacements and each slab's far face, which DFT holds as they are. r²SCAN+rVV10 in our DFT code (PAW, 480 eV, dipole correction) relaxed up to 6 Å on each side of the interface, and the same atoms of each slab alone, for up to three pairs of endings. The values are those of the pair with the highest work of separation less what its two cuts cost in the potential. Band edges are those of the unstrained bulk crystals in HSE06, plus any spin–orbit shift from r²SCAN in VASP, lined up by the atoms' potentials in each slab's middle, and followed to the interface along any field there.", "check_against_measurements": {"summary": "The barriers were compared with published measurements on 249 pairs, whatever face was measured and with a pair's two barriers related by its measured gap, and were 0.45 eV off for electrons and 0.53 for holes (root mean square), with the largest misses on wide gaps. Their differences between two substrates under one metal beat predicting none, though for electrons only narrowly without the gaps of over 5 eV, but those between two metals on one substrate didn't: they were 0.44 eV off against 0.38, though 70% of those measured at 0.2 eV or more had the right sign. The works were compared with those of 62 pairs, mostly from liquid drops on ceramics or glass and then raised by 28% (the median by which the solid metals' calculated surface energies exceed their liquids' measured surface tensions), and were 0.76 J/m² too high on average, most of all on nitrides, SiC and diamond, and their differences were worse than predicting none (1.04 against 0.54 J/m²). The dipole is unchecked. Where two metals' barriers were calculated to differ by 0.65 eV or more, the measured difference was typically a third of that, so a ranking of metals is the calculation's, and may not hold in real contacts. The 25 electron barriers that were calculated at 0.6 eV or less, with 1.5 eV or more for holes, were 0.5 eV too low on average. About a fifth of the library was added after this comparison: most of its magnets, ordered alloys and semimetals, every crystal of over 24 atoms, and those with Pr, Nd or a noble gas. Eleven electron barriers with those metals, seven of them Cr's, were then 0.77 eV off, or 0.43 without Cr on BN, which was 2.2 eV too low. Three more were stopped unfinished.", "properties": {"electron barrier": {"bar": "missed, with an error in a change of substrate of 0.63 eV, against a bar of 0.40 and 1.31 for predicting no change", "least_change_taken_as_resolved": "0.65 eV"}, "hole barrier": {"bar": "missed, with an error in a change of substrate of 0.80 eV, against a bar of 0.40 and 1.71 for predicting no change", "least_change_taken_as_resolved": "0.8 eV"}}, "failed": {"a barrier's change between two metals on one substrate": "an error of 0.44 eV, against a bar of 0.40 and 0.38 for predicting no change", "work of separation": "an error in a change of 1.04 J/m², against a bar of 0.45 and 0.54 for predicting no change"}}, "known_limit": "Against measurements of liquid metals on crystals with a gap, this method's works of separation did worse than predicting no change. They are those of ideal, clean faces, and can be many times the measured ones, above all on diamond, SiC and nitrides. Where a line on other endings gives only their values, their warnings weren't printed. Such an ending may have a field, charge in its bands, next to no gap or rearranged atoms, as about half of those in a test of junctions did. Our DFT code often warns that a k-mesh, which is shifted off Γ, lacks the crystal's symmetry. For 107 bulk crystals with that warning, the HSE06 gaps were within 0.1 eV of VASP's. Its effect on the slabs is untested.", "warnings": ["Nothing tests whether the two crystals would react, or whether this interface could be grown. Other faces, endings or oxygen contents can give very different values."], "substrate": {"formula": "Al2O3", "space_group": "R-3c", "lattice_lengths_A": [4.749, 4.749, 12.952], "face": "(0001)", "cells_in_the_ending": 1, "outer_planes_before_relaxing": "Al, O₃ at 0.8 Å, Al at 1.7 Å, Al at 2.2 Å", "hse06_gap_eV": 8.2, "spin_orbit_coupling_included": false, "bare_ionisation_energy_eV": 7.6, "bare_electron_affinity_eV": -0.6}, "film": {"formula": "Ru2Si", "space_group": "Pnma", "lattice_lengths_A": [5.26, 4.004, 7.383], "face": "(100)", "cells_in_the_ending": 1, "outer_planes_before_relaxing": "RuSi, Ru₂ at 1.1 Å, RuSi at 2.0 Å, RuSi at 2.7 Å", "bare_work_function_eV": 4.86}, "fit": "2 cells of Ru₂Si(100) on 3 of Al₂O₃(0001), with [010] along [10-10], in 58.6 Å² and 180 atoms; the film is strained by +2.7% and −3.5% in the plane and +1.0% along its normal", "values": {"electron_barrier_eV": 4.39, "hole_barrier_eV": 3.8, "work_of_separation_J_per_m2": 1.91, "shortest_distance_across_A": 1.84, "interface_dipole_eV": 1.06}, "standard_errors": {"work_of_separation_J_per_m2": 0.03, "electron_barrier_eV": 0.18, "hole_barrier_eV": 0.18, "interface_dipole_eV": 0.46, "shortest_distance_across_A": 0.18}, "definitions": {"electron_barrier_eV": "The substrate's conduction edge less the Fermi level.", "hole_barrier_eV": "The Fermi level less the substrate's valence edge.", "work_of_separation_J_per_m2": "The energy to part the interface into two relaxed slabs, with the film still strained.", "shortest_distance_across_A": "The shortest distance between an atom of the substrate and one of the film.", "interface_dipole_eV": "How far joining raises the film's levels against the substrate's, from where a common vacuum level puts them.", "standard_errors": "Rough allowances for tied endings, a field in a slab or charge in r²SCAN's bands. They aren't statistical, and leave out the method's own error."}, "search": ["the learned potential PET-MAD, with D3's dispersion, relaxed 48 placings of 3 pairs of endings, and has a work of separation of 1.92 J/m² for this one", "Al₂O₃ ends, before relaxing and in one cell of its face, in Al, O₃ at 0.8 Å, Al at 1.7 Å, Al at 2.2 Å", "Ru₂Si ends, before relaxing and in one cell of its face, in RuSi, Ru₂ at 1.1 Å, RuSi at 2.0 Å, RuSi at 2.7 Å"], "other_endings": ["in the same DFT with Ru₂Si ending in Ru₂, RuSi at 1.0 Å, RuSi at 1.7 Å, Ru₂ at 2.7 Å, which ranks 0.02 J/m² behind: electron barrier 4.76 eV, hole barrier 3.44 eV, dipole +0.14 eV and work of separation 1.97 J/m²", "in the same DFT with Ru₂Si ending in Ru, RuSi at 0.9 Å, RuSi at 1.6 Å, Ru₂ at 2.6 Å, which ranks 0.07 J/m² behind: electron barrier 4.60 eV, hole barrier 3.60 eV, dipole +0.62 eV and work of separation 1.90 J/m²", "another pair of endings ties with the first, in this ranking or in the potential's alone, so its values could have come first"], "bonding": "shortest distance across 1.84 Å (Si–O, the film's atom first); contacts within 1.17 times their covalent radii and 0.7 Å of both atoms' shortest: Si–O 3.4 per nm² at 1.84 Å, Ru–O 3.4 per nm² at 2.25 Å, Ru–Al 15.4 per nm² at 2.48–2.97 Å, Si–Al 3.4 per nm² at 2.50–2.53 Å", "structure": {"cell_A": [[0.0, 8.226, 0.0], [-7.124, -4.113, 0.0], [0.0, 0.0, 43.2]], "symbols": "Al O O O Al Al O O O Al Al O O O Al Al O O O Al Al O O O Al Al O O O Al Al O O O Al Al O O O Al Al O O O Al Al O O O Al Al O O O Al Al O O O Al Al O O O Al Al O O O Al Al O O O Al Al O O O Al Al O O O Al Al O O O Al Al O O O Al Al O O O Al Al O O O Al Al O O O Al Al O O O Al Al O O O Al Si Ru Ru Ru Ru Si Si Ru Ru Ru Ru Si Si Ru Ru Ru Ru Si Si Ru Ru Ru Ru Si Si Ru Ru Ru Ru Si Si Ru Ru Ru Ru Si Si Ru Ru Ru Ru Si Si Ru Ru Ru Ru Si Si Ru Ru Ru Ru Si Si Ru Ru Ru Ru Si", "substrate_atoms": 120, "positions_from_the_learned_potential_A": [[-4.75, 2.74, 6.86], [-3.95, 1.27, 7.05], [-3.87, 4.17, 7.05], [-1.68, 2.78, 7.05], [-2.37, 1.37, 7.94], [-7.12, 4.11, 8.2], [-3.11, 0.09, 9.2], [-0.9, 1.37, 9.2], [-3.11, 2.65, 9.2], [-4.75, 2.74, 10.08], [-2.37, 1.37, 10.53], [-4.02, 4.0, 11.38], [-6.2, 2.74, 11.38], [-4.02, 1.48, 11.38], [-2.37, 4.11, 12.22], [-4.75, 2.74, 12.7], [-3.1, 2.85, 13.54], [-5.67, 4.11, 13.54], [-0.73, 1.26, 13.54], [-2.37, 1.37, 14.37], [-4.75, 0.0, 14.86], [-1.65, 2.63, 15.7], [-3.83, 1.37, 15.7], [-1.65, 0.11, 15.7], [-4.75, 2.74, 16.53], [-2.37, 1.37, 17.02], [-5.48, 1.48, 17.85], [-3.29, 2.74, 17.85], [-5.48, 4.0, 17.85], [-2.37, 4.11, 18.69], [-4.75, 2.74, 19.19], [-4.01, 1.25, 20.04], [-3.86, 4.13, 20.03], [-1.65, 2.84, 20.01], [-2.37, 1.37, 21.0], [-4.73, -0.05, 21.24], [-3.17, 0.03, 22.21], [-0.86, 1.32, 22.19], [-3.09, 2.68, 22.08], [-4.66, 2.74, 22.74], [-7.12, -1.37, 6.86], [-6.32, -2.84, 7.05], [-6.25, 0.06, 7.05], [-4.05, -1.33, 7.05], [-4.75, 5.48, 7.94], [-2.37, 4.11, 8.2], [-5.49, 4.2, 9.2], [-3.27, 5.48, 9.2], [-5.49, -1.46, 9.2], [-7.12, -1.37, 10.08], [-4.75, -2.74, 10.53], [-6.4, -0.11, 11.38], [-1.45, 2.74, 11.38], [-6.4, -2.63, 11.38], [-4.75, -0.0, 12.22], [-7.12, -1.37, 12.7], [-5.48, -1.26, 13.54], [-0.92, 4.11, 13.54], [-3.1, 5.37, 13.54], [-4.75, 5.48, 14.37], [-7.12, 4.11, 14.86], [-4.02, -1.48, 15.7], [-6.2, -2.74, 15.7], [-4.02, 4.22, 15.7], [-0.0, 2.74, 16.53], [-4.75, 5.48, 17.02], [-0.73, 1.48, 17.85], [-5.67, -1.37, 17.85], [-0.73, 4.0, 17.85], [-4.75, 0.0, 18.67], [-0.0, 2.74, 19.19], [-6.39, -2.87, 20.0], [-6.22, 0.03, 20.01], [-4.02, -1.28, 20.0], [-4.75, -2.72, 20.94], [-0.06, -0.02, 21.26], [-5.58, 4.22, 22.21], [-3.23, 5.44, 22.21], [-5.54, -1.44, 22.05], [-0.01, 2.73, 22.84], [-2.37, -1.37, 6.86], [-1.57, 5.38, 7.05], [-1.5, 0.06, 7.05], [-6.43, 2.78, 7.05], [-7.12, 1.37, 7.94], [-4.75, -0.0, 8.2], [-0.74, 4.2, 9.2], [-5.65, 1.37, 9.2], [-0.74, 6.76, 9.2], [-2.37, 6.85, 10.08], [-0.0, 5.48, 10.53], [-1.65, -0.11, 11.38], [-3.83, -1.37, 11.38], [-1.65, 5.6, 11.38], [-0.0, 8.23, 12.22], [-2.37, 6.85, 12.7], [-0.73, 6.97, 13.54], [-3.29, -0.0, 13.54], [-5.48, 1.26, 13.54], [-0.0, 5.48, 14.37], [-2.37, 4.11, 14.86], [-6.4, 2.63, 15.7], [-1.45, 5.48, 15.7], [-6.4, 0.11, 15.7], [-2.37, 6.85, 16.53], [-7.12, 1.37, 17.02], [-3.1, 5.6, 17.85], [-0.92, 6.85, 17.85], [-3.1, -0.11, 17.85], [-7.12, -4.1, 18.68], [-2.37, 6.85, 19.18], [-1.65, 5.37, 20.02], [-1.48, 0.01, 20.01], [-6.38, 2.82, 20.06], [-0.05, 5.47, 21.0], [-2.36, 4.12, 21.28], [-0.79, 4.18, 22.2], [-5.61, 1.27, 22.23], [-0.74, 6.79, 22.14], [-2.31, 6.84, 22.92], [-7.1, -1.34, 36.34], [-2.4, 2.77, 36.18], [-4.88, -1.35, 35.58], [-0.75, 4.82, 35.46], [-3.33, 0.71, 34.89], [-5.7, 0.71, 34.39], [-2.19, 2.77, 33.89], [-6.92, -1.34, 33.75], [-4.36, -1.34, 32.97], [-1.39, 4.83, 32.87], [-5.92, 0.72, 32.03], [-3.53, 0.72, 31.8], [-7.1, -1.34, 31.36], [-2.37, 2.77, 31.12], [-4.96, -1.33, 30.3], [-0.81, 4.82, 30.22], [-3.39, 0.71, 29.38], [-5.79, 0.72, 29.22], [-2.24, 2.77, 28.71], [-6.99, -1.34, 28.56], [-4.43, -1.33, 27.64], [-1.38, 4.85, 27.53], [-5.97, 0.72, 26.83], [-3.57, 0.69, 26.67], [-0.14, 2.78, 26.23], [-2.48, 2.77, 25.68], [-5.3, -1.34, 24.89], [-0.7, 4.73, 24.86], [-3.31, 0.82, 24.36], [-5.68, 0.83, 24.02], [-7.1, 2.77, 36.34], [-2.4, -1.35, 36.18], [-4.88, 2.77, 35.58], [-0.75, 0.71, 35.46], [-3.33, 4.83, 34.89], [-5.7, 4.83, 34.39], [-2.19, 6.88, 33.89], [-6.92, 2.77, 33.75], [-4.36, 2.78, 32.97], [-1.39, 0.72, 32.87], [-5.92, -3.4, 32.03], [-3.53, 4.83, 31.8], [-7.1, 2.77, 31.36], [-2.37, -1.34, 31.12], [-4.96, 2.78, 30.3], [-0.81, 0.71, 30.22], [-3.39, 4.84, 29.38], [-5.79, 4.83, 29.22], [-2.26, 6.89, 28.7], [-6.98, 2.77, 28.53], [-4.39, 2.77, 27.72], [-1.39, 0.7, 27.53], [-5.96, -3.4, 26.83], [-3.57, 4.86, 26.71], [-0.19, 6.89, 26.19], [-2.43, -1.33, 25.55], [-5.13, 2.77, 25.14], [-0.68, 0.82, 24.86], [-3.34, 4.73, 24.4], [-5.66, 4.72, 23.99]], "relaxed_positions_A": [[-4.75, 2.74, 6.86], [-3.95, 1.27, 7.05], [-3.87, 4.17, 7.05], [-1.68, 2.78, 7.05], [-2.37, 1.37, 7.94], [-7.12, 4.11, 8.2], [-3.11, 0.09, 9.2], [-0.9, 1.37, 9.2], [-3.11, 2.65, 9.2], [-4.75, 2.74, 10.08], [-2.37, 1.37, 10.53], [-4.02, 4.0, 11.38], [-6.2, 2.74, 11.38], [-4.02, 1.48, 11.38], [-2.37, 4.11, 12.22], [-4.75, 2.74, 12.7], [-3.1, 2.85, 13.54], [-5.67, 4.11, 13.54], [-0.73, 1.26, 13.54], [-2.37, 1.37, 14.37], [-4.75, 0.0, 14.86], [-1.65, 2.63, 15.7], [-3.83, 1.37, 15.7], [-1.65, 0.11, 15.7], [-4.75, 2.74, 16.53], [-2.37, 1.37, 17.02], [-5.48, 1.48, 17.85], [-3.29, 2.74, 17.85], [-5.48, 4.0, 17.85], [-2.37, 4.11, 18.69], [-4.75, 2.74, 19.19], [-4.01, 1.26, 20.04], [-3.86, 4.12, 20.04], [-1.65, 2.83, 20.02], [-2.36, 1.37, 21.01], [-4.73, -0.06, 21.23], [-3.17, 0.04, 22.2], [-0.86, 1.32, 22.2], [-3.1, 2.68, 22.11], [-4.69, 2.74, 22.73], [-7.12, -1.37, 6.86], [-6.32, -2.84, 7.05], [-6.25, 0.06, 7.05], [-4.05, -1.33, 7.05], [-4.75, 5.48, 7.94], [-2.37, 4.11, 8.2], [-5.49, 4.2, 9.2], [-3.27, 5.48, 9.2], [-5.49, -1.46, 9.2], [-7.12, -1.37, 10.08], [-4.75, -2.74, 10.53], [-6.4, -0.11, 11.38], [-1.45, 2.74, 11.38], [-6.4, -2.63, 11.38], [-4.75, 0.0, 12.22], [-7.12, -1.37, 12.7], [-5.48, -1.26, 13.54], [-0.92, 4.11, 13.54], [-3.1, 5.37, 13.54], [-4.75, 5.48, 14.37], [-7.12, 4.11, 14.86], [-4.02, -1.48, 15.7], [-6.2, -2.74, 15.7], [-4.02, 4.22, 15.7], [0.0, 2.74, 16.53], [-4.75, 5.48, 17.02], [-0.73, 1.48, 17.85], [-5.67, -1.37, 17.85], [-0.73, 4.0, 17.85], [-4.75, 0.0, 18.67], [-0.0, 2.74, 19.19], [-6.39, -2.88, 20.0], [-6.22, 0.03, 20.01], [-4.01, -1.28, 20.0], [-4.75, -2.72, 20.94], [-0.06, -0.02, 21.27], [-5.59, 4.23, 22.23], [-3.23, 5.44, 22.21], [-5.54, -1.44, 22.03], [0.0, 2.73, 22.81], [-2.37, -1.37, 6.86], [-1.57, 5.38, 7.05], [-1.5, 0.06, 7.05], [-6.43, 2.78, 7.05], [-7.12, 1.37, 7.94], [-4.75, -0.0, 8.2], [-0.74, 4.2, 9.2], [-5.65, 1.37, 9.2], [-0.74, 6.76, 9.2], [-2.37, 6.85, 10.08], [-0.0, 5.48, 10.53], [-1.65, -0.11, 11.38], [-3.83, -1.37, 11.38], [-1.65, 5.6, 11.38], [0.0, 8.23, 12.22], [-2.37, 6.85, 12.7], [-0.73, 6.97, 13.54], [-3.29, 0.0, 13.54], [-5.48, 1.26, 13.54], [0.0, 5.48, 14.37], [-2.37, 4.11, 14.86], [-6.4, 2.63, 15.7], [-1.45, 5.48, 15.7], [-6.4, 0.11, 15.7], [-2.37, 6.85, 16.53], [-7.12, 1.37, 17.02], [-3.1, 5.6, 17.85], [-0.92, 6.85, 17.85], [-3.1, -0.11, 17.85], [-7.12, -4.1, 18.68], [-2.37, 6.85, 19.17], [-1.65, 5.37, 20.02], [-1.48, 0.01, 20.01], [-6.37, 2.82, 20.07], [-0.05, 5.47, 21.0], [-2.36, 4.11, 21.28], [-0.79, 4.18, 22.19], [-5.62, 1.25, 22.24], [-0.73, 6.79, 22.14], [-2.31, 6.84, 22.92], [-7.13, -1.34, 36.41], [-2.43, 2.77, 36.25], [-4.91, -1.34, 35.65], [-0.78, 4.82, 35.53], [-3.36, 0.71, 34.96], [-5.73, 0.71, 34.46], [-2.22, 2.77, 33.96], [-6.95, -1.34, 33.82], [-4.39, -1.34, 33.04], [-1.42, 4.83, 32.95], [-5.94, 0.72, 32.1], [-3.56, 0.72, 31.87], [-7.13, -1.34, 31.43], [-2.4, 2.77, 31.19], [-4.99, -1.33, 30.38], [-0.84, 4.82, 30.3], [-3.43, 0.72, 29.45], [-5.82, 0.72, 29.28], [-2.26, 2.77, 28.81], [-7.01, -1.34, 28.62], [-4.4, -1.33, 27.66], [-1.44, 4.85, 27.58], [-5.98, 0.72, 26.9], [-3.6, 0.71, 26.61], [-0.2, 2.78, 26.32], [-2.48, 2.77, 25.69], [-5.38, -1.34, 25.0], [-0.65, 4.74, 24.89], [-3.25, 0.86, 24.29], [-5.62, 0.8, 24.01], [-7.13, 2.77, 36.41], [-2.43, -1.35, 36.25], [-4.91, 2.77, 35.65], [-0.78, 0.71, 35.53], [-3.36, 4.83, 34.96], [-5.73, 4.83, 34.46], [-2.22, 6.89, 33.96], [-6.95, 2.77, 33.82], [-4.39, 2.78, 33.04], [-1.42, 0.72, 32.95], [-5.94, -3.4, 32.1], [-3.56, 4.83, 31.87], [-7.13, 2.77, 31.43], [-2.4, -1.34, 31.19], [-4.99, 2.78, 30.38], [-0.84, 0.71, 30.3], [-3.43, 4.83, 29.46], [-5.82, 4.82, 29.28], [-2.27, 6.89, 28.8], [-7.01, 2.77, 28.6], [-4.39, 2.78, 27.73], [-1.44, 0.69, 27.57], [-5.98, -3.4, 26.89], [-3.6, 4.86, 26.63], [-0.22, 6.88, 26.25], [-2.44, -1.33, 25.56], [-5.17, 2.77, 25.16], [-0.64, 0.83, 24.88], [-3.27, 4.69, 24.33], [-5.6, 4.74, 23.99]], "largest_force_eV_per_A": 0.065}, "run_times": ["structure search with the learned potential PET-MAD and D3 (180 atoms): 554 s on 16 vCPUs (AMD EPYC).", "r²SCAN+rVV10 potentials and edges of a bulk crystal in our DFT code (10 atoms): 8 s on 16 vCPUs (AMD EPYC).", "HSE06 band edges of a bulk crystal in our DFT code (10 atoms): 20 s on 16 vCPUs (Intel Xeon).", "r²SCAN+rVV10 relaxation of a slab in our DFT code, 7 runs (60 to 180 atoms): 48 to 330 s each on 16 vCPUs (AMD EPYC, Intel Xeon).", "r²SCAN+rVV10 single point of a slab in our DFT code, 3 runs (180 atoms): 235 to 247 s each on 60 vCPUs (AMD EPYC).", "r²SCAN+rVV10 single point of a slab in our DFT code, 4 runs (60 to 120 atoms): 54 to 122 s each on 16 vCPUs (AMD EPYC)."]}